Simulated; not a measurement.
{"property": "nucleation of a metal on a surface: a small cluster", "metal": "Ru", "atoms": 2, "substrate": "bare GaAs(110)", "series": ["Ru clusters on bare GaAs(110), by the number of atoms", "Clusters of 2 atoms on bare GaAs(110), by the metal", "Clusters of 2 Ru atoms, by the substrate"], "slab": "The slab was cut from the bulk crystal, with 5 atomic layers and a bare, relaxed back. The lowest 2 are held. Its cell has 60 atoms.", "method": "Plane-wave PAW DFT, with a dipole correction, a 2×2 k-mesh shifted off Γ and 0.03 eV of Gaussian smearing, from which the energies are extrapolated to none. r²SCAN+rVV10 (cutoff 450 eV) chose the structures. PBEsol (420 eV) and rev-vdW-DF2 (420 eV) relaxed those again wherever they give a value, with no wider search. All are on r²SCAN+rVV10's lattice. HSE06+D3(BJ) (420 eV) gives single points on r²SCAN+rVV10's structures. In the DFT code each final energy had a search for lower electronic states with collinear spins, which doesn't try every magnetic order. There is no spin–orbit, zero-point or thermal term, and no vibrations were calculated. The free atom is in each method's lowest state, which needn't be the real atom's.", "search": "The learned potentials PET-MAD-S v1.6.0 and PET-OMat-S v1.0.0 (with D3) and a third one relaxed 486 random, grown and altered starts, some of them as deep as the lone adatom, and any that split or came within 4.3 Å of its periodic image was dropped. r²SCAN+rVV10 at 450 eV on a 1×1 k-mesh shifted off Γ began to relax 12 of their low structures, and went on with 4, of which 2 had the full settings. A potential also chose some of the relaxations' steps, but every structure here ends on DFT's own forces (at most 0.06 eV/Å, or 0.08 in the other relaxed methods). HSE06+D3(BJ)'s values for the lone adatom are from another structure, which another search had chosen, and which is 0.07 eV lower in that method. The lone adatom was relaxed from a structure that another search had found.", "definitions": "On the learned potentials most of this metal's clusters break bonds of this surface, so flat and heaped ones aren't compared. The energies are of the lowest structure that was met by relaxing clusters onto the surface, and include any reaction, so the binding against free atoms is only a lower bound. A positive binding is a gain.", "known_errors": "This method missed our own marks against measurements. In r²SCAN+rVV10, dimers' binding on metals had a median error of 47% (0.09 eV; always guessing the measured median gives 34%), too strong in 6 of 14, with the right sign in 10 of 11 changes over 0.1 eV. Lone atoms' binding, nearly all on metals, had a median error of 26% (0.53 eV; always guessing the measured median gives 15%), too strong in 21 of 26, with the right sign in 48 of 62 changes over 0.1 eV. Whether the flat cluster of six is the lower gave the observed wetting in 50 of 59 pairs, and wrongly said 'wets' in 9 and 'does not wet' in 0, while guessing that metals alone are wetted gets 50. No nitride, silica or passivated face was among these. A search of twice the effort from another seed, on 5 random pairs of this sort, ended over 0.1 eV lower for 3 of 10 structures and as much higher for 1 (by at most 0.6 eV, or 4% of that one's binding against free atoms).", "doubts": ["Some of these results are doubtful; see the notes after them."], "energies_eV": {"binding per atom, against lone adatoms": {"r²SCAN+rVV10": 0.84, "PBEsol": 0.75, "rev-vdW-DF2": 0.69, "HSE06+D3(BJ)": 0.67}, "energy per atom over the bulk metal": {"r²SCAN+rVV10": 1.55, "PBEsol": 1.29, "rev-vdW-DF2": 1.35}, "binding per atom, against free atoms": {"r²SCAN+rVV10": 5.12, "PBEsol": 6.48, "rev-vdW-DF2": 5.81, "HSE06+D3(BJ)": 4.58}}, "agreement_on_the_sign": {"binding per atom, against lone adatoms": "all 4 methods agree"}, "structures_in_r²SCAN+rVV10": {"surface_cell_ang": [[11.98, 0.0], [0.0, 11.3]], "lowest": {"shape": "a line", "distances_between_neighbours_ang": [2.81], "each_atom's_nearest_in_the_slab_ang": ["As 2.44, As 2.46, As 2.46, As 2.55, Ga 2.72, Ga 2.73", "Ga 2.31, Ga 2.41, Ga 2.41, As 2.47, As 2.48, As 2.60"], "heights_over_the_clean_slab's_highest_atom_but_H_ang": [-1.74, -0.93], "slab_bonds_parted": {"As–Ga": 3}, "largest_move_of_a_slab_atom_but_H_ang": 3.09, "bader_charge_e": -0.44, "atoms'_Hirshfeld_moments_muB": [0.0, 0.0], "moment_of_the_cell_muB": 0.0, "highest_filled_and_lowest_empty_level_on_the_mesh_from_the_vacuum_eV": [-5.16, -4.5], "binding_within_the_cluster_lifted_off_and_frozen_eV": 1.63, "binding_of_that_frozen_cluster_to_the_slab_eV": 8.62, "distance_to_its_periodic_image_ang": 8.6, "atoms_from_its_middle_ang": ["Ru 0.00 -1.35 -0.41", "Ru 0.00 1.35 0.41"], "nearest_slab_atoms_ang": ["Ga 0.00 -0.15 2.16", "Ga 2.10 2.40 0.93", "Ga -2.10 2.40 0.93", "As 0.00 -2.56 1.71", "As 1.72 0.30 -1.03", "As -1.72 0.30 -1.03", "As 0.00 -2.24 -2.80", "As 0.00 3.74 1.41", "Ga -2.01 -3.04 0.31", "Ga 2.01 -3.04 0.31"]}}, "states_in_HSE06+D3(BJ)": {"lowest": {"moment_of_the_cell_muB": 0.0, "highest_filled_and_lowest_empty_level_on_the_mesh_from_the_vacuum_eV": [-5.28, -4.29]}, "clean slab": {"band_edges_from_the_vacuum_on_a_2x2_mesh_through_Gamma_eV": [-5.33, -4.0]}}, "lone_adatom": {"binding_against_the_free_atom_eV": {"r²SCAN+rVV10": 4.28, "PBEsol": 5.72, "rev-vdW-DF2": 5.12, "HSE06+D3(BJ)": 3.91}, "in_r²SCAN+rVV10": {"each_atom's_nearest_in_the_slab_ang": ["As 2.41, As 2.42, As 2.42, As 2.46"], "heights_over_the_clean_slab's_highest_atom_but_H_ang": [-1.87], "slab_bonds_parted": {"As–Ga": 2}, "largest_move_of_a_slab_atom_but_H_ang": 3.08, "bader_charge_e": -0.03, "atoms'_Hirshfeld_moments_muB": [0.0], "moment_of_the_cell_muB": 0.0, "highest_filled_and_lowest_empty_level_on_the_mesh_from_the_vacuum_eV": [-5.02, -4.45]}}, "free_atom's_unpaired_electrons": {"r²SCAN+rVV10": 4.0, "PBEsol": 4.0, "rev-vdW-DF2": 4.0, "HSE06+D3(BJ)": 4.0}, "bulk_metal_cohesive_energy_eV": {"r²SCAN+rVV10": 6.67, "PBEsol": 7.77, "rev-vdW-DF2": 7.16}, "clean_slab_in_r²SCAN+rVV10": {"band_edges_from_the_vacuum_on_a_2x2_mesh_through_Gamma_eV": [-5.17, -4.16]}, "notes_on_the_results": {"doubts": ["The lone adatom lies 1.9 Å below the slab's highest atom but H, and so in the surface or a hollow of it.", "An atom of the lowest cluster lies 1.7 Å below the slab's highest atom but H, and so in the surface or a hollow of it.", "On the learned potentials, bonds of the slab parted under 59% of the clusters of four that were let down on it. Such structures are many, so a lower one may well have been missed, for the lone adatom too."]}, "run_times": ["relaxations with a learned potential, and not DFT, 3 runs (61 to 62 atoms): 8 to 12 s each on one shared H100.", "search for a cluster's structures on the learned potential PET-MAD-S v1.6.0, 2 runs (61 to 62 atoms): 378 to 905 s each on 8 vCPUs (AMD EPYC).", "search for a cluster's structures on the learned potential PET-OMat-S v1.0.0, 2 runs (61 to 62 atoms): 180 to 612 s each on 8 vCPUs (AMD EPYC).", "r²SCAN+rVV10 points of a first look at a cluster, in the DFT code, 10 runs (61 to 62 atoms): 288 to 596 s each on 8 vCPUs (AMD EPYC, Intel Xeon).", "r²SCAN+rVV10 points of a first look at a cluster (first steps chosen on PET-MAD-S v1.6.0, corrected to them), in the DFT code, 3 runs (61 to 62 atoms): 288 to 797 s each on 8 vCPUs (Intel Xeon).", "r²SCAN+rVV10 points of a first look at a cluster (first steps chosen on PET-OMat-S v1.0.0, corrected to them), in the DFT code, 3 runs (61 to 62 atoms): 217 to 831 s each on 8 vCPUs (AMD EPYC, Intel Xeon).", "r²SCAN+rVV10 points that relax a cluster (first steps chosen on PET-OMat-S v1.0.0, corrected to them), in the DFT code (62 atoms): 183 s on 8 vCPUs (Intel Xeon).", "r²SCAN+rVV10 points that relax a cluster, in the DFT code, 3 runs (61 to 62 atoms): 22 to 394 s each on 8 vCPUs (AMD EPYC, Intel Xeon).", "r²SCAN+rVV10 points that relax a cluster, with the search for lower states (first steps chosen on PET-OMat-S v1.0.0, corrected to them), in the DFT code (62 atoms): 275 s on 16 vCPUs (AMD EPYC).", "search for a cluster's structures at the lone adatom's depth, on the learned potential PET-MAD-S v1.6.0 (62 atoms): 119 s on 16 vCPUs (AMD EPYC).", "search for a cluster's structures at the lone adatom's depth, on the learned potential PET-OMat-S v1.0.0 (62 atoms): 79 s on 16 vCPUs (AMD EPYC).", "r²SCAN+rVV10 points of a first look at a cluster (first steps chosen on PET-MAD-S v1.6.0, corrected to them), in the DFT code, 2 runs (62 atoms): 26 s each on one H100.", "r²SCAN+rVV10 points of a first look at a cluster (first steps chosen on PET-OMat-S v1.0.0, corrected to them), in the DFT code, 2 runs (62 atoms): 36 to 37 s each on one H100.", "r²SCAN+rVV10 points that relax a cluster (first steps chosen on PET-OMat-S v1.0.0, corrected to them), in the DFT code (62 atoms): 16 s on one H100.", "r²SCAN+rVV10 points that relax a cluster (first steps chosen on PET-MAD-S v1.6.0, corrected to them), in the DFT code (62 atoms): 37 s on one H100.", "r²SCAN+rVV10 points that relax a cluster, with the search for lower states (first steps chosen on PET-OMat-S v1.0.0, corrected to them), in the DFT code (62 atoms): 35 s on one H100.", "PBEsol points that relax a cluster, with the search for lower states (first steps chosen on PET-OMat-S v1.0.0, corrected to them), in the DFT code (62 atoms): 32 s on one H100.", "rev-vdW-DF2 points that relax a cluster, with the search for lower states (first steps chosen on PET-OMat-S v1.0.0, corrected to them), in the DFT code (62 atoms): 32 s on one H100.", "HSE06+D3(BJ) single point of a cluster on its slab, with the search for lower states, in the DFT code, 2 runs (61 to 62 atoms): 56 to 88 s each on one H100.", "r²SCAN+rVV10 single points of a cluster lifted off its slab, with the search for lower states, in the DFT code (2 atoms): 23 s on one H100.", "r²SCAN+rVV10 relaxation of a clean slab (60 atoms): 111 s on 16 vCPUs (AMD EPYC).", "test of whether clusters break a slab's bonds, on the learned potential PET-MAD-S v1.6.0 (64 atoms): 181 s on 4 vCPUs (AMD EPYC).", "test of whether clusters break a slab's bonds, on the learned potential PET-OMat-S v1.0.0 (64 atoms): 127 s on 4 vCPUs (AMD EPYC).", "drawing of a cluster's random starts, 5 runs (61 to 63 atoms): 2 to 3 s each on 4 vCPUs (AMD EPYC).", "r²SCAN+rVV10 points that relax a cluster (first steps chosen on PET-MAD-S v1.6.0, corrected to them), in the DFT code (61 atoms): 144 s on 8 vCPUs (AMD EPYC).", "r²SCAN+rVV10 points that relax a cluster, with the search for lower states, in the DFT code (61 atoms): 250 s on 16 vCPUs (AMD EPYC).", "PBEsol relaxation of a clean slab, 2 runs (60 atoms): 14 to 120 s each on 16 vCPUs (AMD EPYC).", "PBEsol points that relax a cluster, with the search for lower states, in the DFT code (61 atoms): 151 s on 16 vCPUs (Intel Xeon).", "rev-vdW-DF2 relaxation of a clean slab, 2 runs (60 atoms): 21 to 249 s each on 16 vCPUs (AMD EPYC, Intel Xeon).", "rev-vdW-DF2 points that relax a cluster, with the search for lower states, in the DFT code (61 atoms): 289 s on 16 vCPUs (Intel Xeon).", "HSE06+D3(BJ) single point of a cluster on its slab, with the search for lower states, in the DFT code (61 atoms): 66 s on one H200.", "r²SCAN+rVV10 points that relax a cluster, with the search for lower states, in the DFT code, 2 runs (61 atoms): 21 to 52 s each on one H100.", "PBEsol points that relax a cluster, with the search for lower states, in the DFT code (61 atoms): 33 s on one H100.", "rev-vdW-DF2 points that relax a cluster, with the search for lower states, in the DFT code (61 atoms): 27 s on one H100.", "r²SCAN+rVV10 single point of a clean slab, with the search for lower states, in the DFT code (60 atoms): 86 s on 16 vCPUs (AMD EPYC).", "r²SCAN+rVV10 states of a free atom in the DFT code (1 atoms): 40 s on 8 vCPUs (AMD EPYC).", "r²SCAN+rVV10 relaxation of a bulk metal in the DFT code (2 atoms): 12 s on 8 vCPUs (AMD EPYC).", "r²SCAN+rVV10 single point of a clean slab, for its band edges, in the DFT code (60 atoms): 9 s on one H200.", "PBEsol single point of a clean slab, with the search for lower states, in the DFT code (60 atoms): 54 s on 16 vCPUs (AMD EPYC).", "PBEsol states of a free atom in the DFT code (1 atoms): 14 s on 8 vCPUs (AMD EPYC).", "PBEsol relaxation of a bulk metal in the DFT code (2 atoms): 8 s on 8 vCPUs (AMD EPYC).", "rev-vdW-DF2 single point of a clean slab, with the search for lower states, in the DFT code (60 atoms): 70 s on 16 vCPUs (AMD EPYC).", "rev-vdW-DF2 states of a free atom in the DFT code (1 atoms): 24 s on 8 vCPUs (AMD EPYC).", "rev-vdW-DF2 relaxation of a bulk metal in the DFT code (2 atoms): 9 s on 8 vCPUs (AMD EPYC).", "HSE06+D3(BJ) single point of a clean slab, with the search for lower states, in the DFT code (60 atoms): 43 s on one H200.", "HSE06+D3(BJ) states of a free atom in the DFT code (1 atoms): 29 s on 8 vCPUs (AMD EPYC).", "HSE06+D3(BJ) single point of a clean slab, for its band edges, in the DFT code (60 atoms): 15 s on one H200."]}